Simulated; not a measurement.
{"material": "Fm-3m Ir(100) on F-43m CdSe(100)", "family": "metals on semiconductors and insulators", "design": {"substrate": "CdSe F-43m", "film": "Ir", "fit": 1}, "method": "One abrupt interface between two stoichiometric slabs in vacuum, at 0 K, with the film strained to the substrate. Indices are on the axes of each space group's standard setting. Each crystal was relaxed beforehand in r²SCAN+rVV10 in VASP. The learned potential PET-MAD ranked its faces and endings, and with D3 chose the arrangement, and but for magnetic metals and some other magnets set the film's thinning and inner displacements and each slab's far face, which DFT holds as they are. r²SCAN+rVV10 in our DFT code (PAW, 480 eV, dipole correction) relaxed up to 6 Å on each side of the interface, and the same atoms of each slab alone, for up to three pairs of endings. The values are those of the pair with the highest work of separation less the cost of its two cuts, which is the potential's less what the bare slabs gain in DFT. Band edges are those of the unstrained bulk crystals in HSE06, plus any spin–orbit shift from r²SCAN in VASP, lined up by the atoms' potentials in each slab's middle, and followed to the interface along any field there.", "check_against_measurements": {"summary": "The barriers were compared with published measurements on 249 pairs, whatever face was measured and with a pair's two barriers related by its measured gap, and were 0.45 eV off for electrons and 0.53 for holes (root mean square), with the largest misses on wide gaps. Their differences between two substrates under one metal beat predicting none, though for electrons only narrowly without the gaps of over 5 eV, but those between two metals on one substrate didn't: they were 0.44 eV off against 0.38, though 70% of those measured at 0.2 eV or more had the right sign. The works were compared with those of 62 pairs, mostly from liquid drops on ceramics or glass and then raised by 28% (the median by which the solid metals' calculated surface energies exceed their liquids' measured surface tensions), and were 0.76 J/m² too high on average, most of all on nitrides, SiC and diamond, and their differences were worse than predicting none (1.04 against 0.54 J/m²). The dipole is unchecked. Where two metals' barriers were calculated to differ by 0.65 eV or more, the measured difference was typically a third of that, so a ranking of metals is the calculation's, and may not hold in real contacts. The 25 electron barriers that were calculated at 0.6 eV or less, with 1.5 eV or more for holes, were 0.5 eV too low on average. About a fifth of the library was added after this comparison: most of its magnets, ordered alloys and semimetals, every crystal of over 24 atoms, and those with Pr, Nd or a noble gas. Eleven electron barriers with those metals, seven of them Cr's, were then 0.77 eV off, or 0.43 without Cr on BN, which was 2.2 eV too low. Three more were stopped unfinished.", "properties": {"electron barrier": {"bar": "missed, with an error in a change of substrate of 0.63 eV, against a bar of 0.40 and 1.31 for predicting no change", "least_change_taken_as_resolved": "0.65 eV"}, "hole barrier": {"bar": "missed, with an error in a change of substrate of 0.80 eV, against a bar of 0.40 and 1.71 for predicting no change", "least_change_taken_as_resolved": "0.8 eV"}}, "failed": {"a barrier's change between two metals on one substrate": "an error of 0.44 eV, against a bar of 0.40 and 0.38 for predicting no change", "work of separation": "an error in a change of 1.04 J/m², against a bar of 0.45 and 0.54 for predicting no change"}}, "known_limit": "Against measurements of liquid metals on crystals with a gap, this method's works of separation did worse than predicting no change. They are those of ideal, clean faces, and can be many times the measured ones, above all on diamond, SiC and nitrides. Our DFT code often warns that a k-mesh, which is shifted off Γ, lacks the crystal's symmetry. For 107 bulk crystals with that warning, the HSE06 gaps were within 0.1 eV of VASP's. Its effect on the slabs is untested.", "warnings": ["Nothing tests how far the two crystals would react in time, or whether this interface could be grown. Other faces, endings or oxygen contents can give very different values."], "caution": "Some of these results are doubtful; see the notes after them.", "substrate": {"formula": "CdSe", "space_group": "F-43m", "lattice_lengths_A": [6.111, 6.111, 6.111], "face": "(100)", "cells_in_the_ending": 2, "outer_planes_before_relaxing": "Se, Cd₂ at 1.5 Å", "on_the_relaxed_bare_face": "each element's outermost atom lies at a depth of 0.0 Å for Se and 1.9 Å for Cd", "hse06_gap_eV": 1.39, "r2scan_rvv10_gap_without_spin_orbit_coupling_eV": 1.01, "spin_orbit_coupling_included": true, "bare_ionisation_energy_eV": 7.13, "bare_electron_affinity_eV": 5.74}, "film": {"formula": "Ir", "space_group": "Fm-3m", "lattice_lengths_A": [3.833, 3.833, 3.833], "face": "(100)", "cells_in_the_ending": 1, "outer_planes_before_relaxing": "Ir, Ir at 1.9 Å", "note": "The lattice lengths are the unstrained crystal's, and the bare levels the strained film's.", "bare_work_function_eV": 5.73}, "fit": "5 cells of Ir(100) on 2 of CdSe(100), with [031] along [001], in 37.3 Å² and 67 atoms; the film is strained by +0.8% and +0.8% in the plane and −0.6% along its normal", "values": {"electron_barrier_eV": 0.63, "hole_barrier_eV": 0.76, "work_of_separation_J_per_m2": 2.83, "shortest_distance_across_A": 2.48, "interface_dipole_eV": -0.64}, "standard_errors": {}, "definitions": {"electron_barrier_eV": "The substrate's conduction edge less the Fermi level.", "hole_barrier_eV": "The Fermi level less the substrate's valence edge.", "work_of_separation_J_per_m2": "The energy to part the interface into two relaxed slabs, with the film still strained.", "shortest_distance_across_A": "The shortest distance between an atom of the substrate and one of the film.", "interface_dipole_eV": "How far joining raises the film's levels against the substrate's, from where a common vacuum level puts them."}, "search": ["the learned potential PET-MAD, with D3's dispersion, relaxed 32 placings of 2 pairs of endings, and has a work of separation of 2.55 J/m² for this one", "CdSe(100) is made neutral by a partly filled outer plane, and ends, before relaxing and in 2 cells of its face, in Se, Cd₂ at 1.5 Å"], "other_endings": ["in the same DFT with CdSe ending in Cd, Se₂ at 1.5 Å, which ranks 0.31 J/m² behind: electron barrier −0.34 eV, hole barrier 1.73 eV, dipole +1.64 eV and work of separation 2.23 J/m², with a bare ionisation energy of 5.83 eV for CdSe and Ir–Se nearest across (its joined cell's furthest atom, of Cd, moved 3.28 Å; less sure, for charge in r²SCAN's own bands, a negative barrier, a rearranged joined cell and a rearranged bare slab)"], "bonding": "shortest distance across 2.48 Å (Ir–Se, the film's atom first); contacts within 1.17 times their covalent radii and 0.7 Å of both atoms' shortest: Ir–Se 10.7 per nm² at 2.48–2.57 Å, Ir–Cd 16.1 per nm² at 2.77–3.06 Å", "structure": {"cell_A": [[4.321, 4.321, 0.0], [-4.321, 4.321, 0.0], [0.0, 0.0, 50.4]], "symbols": "Se Cd Cd Se Se Cd Cd Se Se Cd Cd Se Se Cd Cd Se Se Cd Cd Se Se Cd Cd Se Se Cd Cd Se Se Cd Cd Se Ir Ir Ir Ir Ir Ir Ir Ir Ir Ir Ir Ir Ir Ir Ir Ir Ir Ir Ir Ir Ir Ir Ir Ir Ir Ir Ir Ir Ir Ir Ir Ir Ir Ir Ir", "substrate_atoms": 32, "positions_from_the_learned_potential_A": [[2.14, 4.31, 6.8], [2.16, 2.68, 8.68], [2.16, 5.97, 8.67], [-0.01, 2.16, 10.13], [-0.0, 6.48, 10.13], [-4.3, 4.32, 11.68], [-0.02, 4.33, 11.68], [2.16, 4.32, 13.2], [-2.16, 4.32, 13.2], [2.16, 2.16, 14.72], [-2.16, 2.16, 14.72], [-0.0, 2.16, 16.25], [0.0, 6.48, 16.25], [-4.32, 4.32, 17.78], [0.0, 4.32, 17.78], [2.16, 4.32, 19.31], [-2.16, 4.32, 19.31], [-2.16, 6.48, 20.83], [-2.16, 2.16, 20.83], [0.0, 2.16, 22.36], [0.0, 6.48, 22.36], [-4.32, 4.32, 23.89], [0.0, 4.32, 23.89], [2.16, 4.32, 25.42], [-2.16, 4.32, 25.42], [-2.09, 6.45, 26.95], [2.1, 6.52, 26.93], [-0.0, 2.13, 28.4], [0.03, 6.38, 28.54], [3.67, 4.29, 29.85], [0.74, 4.03, 30.08], [-2.09, 4.73, 30.71], [-3.74, 3.87, 43.6], [1.44, 6.47, 41.8], [-3.75, 3.88, 39.88], [1.44, 6.47, 37.96], [-3.74, 3.86, 36.05], [1.45, 6.45, 34.12], [-3.76, 3.85, 32.31], [-1.15, 3.01, 43.6], [-0.29, 1.28, 41.8], [-1.15, 3.01, 39.88], [-0.29, 1.29, 37.96], [-1.14, 3.01, 36.05], [-0.3, 1.28, 34.12], [-1.14, 3.0, 32.28], [-0.28, 5.6, 43.6], [0.58, 3.87, 41.8], [-0.29, 5.6, 39.88], [0.58, 3.88, 37.96], [-0.29, 5.62, 36.05], [0.58, 3.87, 34.13], [-0.28, 5.62, 32.3], [2.31, 4.74, 43.6], [-1.15, 7.33, 41.8], [2.3, 4.74, 39.88], [-1.15, 7.33, 37.96], [2.3, 4.74, 36.04], [-1.16, 7.34, 34.13], [2.31, 4.74, 32.24], [1.44, 2.14, 43.6], [-2.02, 4.74, 41.8], [1.44, 2.15, 39.88], [-2.02, 4.74, 37.96], [1.42, 2.14, 36.05], [-2.01, 4.74, 34.16], [1.42, 2.16, 32.29]], "relaxed_positions_A": [[2.14, 4.31, 6.8], [2.16, 2.68, 8.68], [2.16, 5.97, 8.67], [-0.01, 2.16, 10.13], [-0.0, 6.48, 10.13], [-4.3, 4.32, 11.68], [-0.02, 4.33, 11.68], [2.16, 4.32, 13.2], [-2.16, 4.32, 13.2], [2.16, 2.16, 14.72], [-2.16, 2.16, 14.72], [0.0, 2.16, 16.25], [0.0, 6.48, 16.25], [-4.32, 4.32, 17.78], [0.0, 4.32, 17.78], [2.16, 4.32, 19.31], [-2.16, 4.32, 19.31], [-2.16, 6.48, 20.83], [-2.16, 2.16, 20.83], [0.0, 2.16, 22.36], [0.0, 6.48, 22.36], [-4.32, 4.32, 23.89], [0.0, 4.32, 23.89], [2.16, 4.32, 25.42], [-2.16, 4.32, 25.42], [-2.09, 6.45, 26.94], [2.11, 6.52, 26.92], [0.0, 2.13, 28.39], [0.03, 6.37, 28.52], [3.68, 4.28, 29.86], [0.72, 4.02, 30.1], [-2.09, 4.73, 30.72], [-3.75, 3.87, 43.61], [1.44, 6.47, 41.81], [-3.75, 3.88, 39.89], [1.44, 6.47, 37.97], [-3.75, 3.87, 36.07], [1.43, 6.45, 34.14], [-3.76, 3.86, 32.33], [-1.15, 3.01, 43.61], [-0.29, 1.28, 41.81], [-1.16, 3.01, 39.89], [-0.29, 1.28, 37.97], [-1.15, 3.01, 36.06], [-0.3, 1.3, 34.14], [-1.15, 3.0, 32.3], [-0.29, 5.6, 43.61], [0.57, 3.87, 41.81], [-0.29, 5.6, 39.89], [0.57, 3.88, 37.97], [-0.29, 5.61, 36.07], [0.58, 3.87, 34.14], [-0.28, 5.62, 32.32], [2.3, 4.74, 43.61], [-1.16, 7.33, 41.81], [2.3, 4.74, 39.89], [-1.16, 7.33, 37.97], [2.3, 4.74, 36.05], [-1.16, 7.34, 34.15], [2.31, 4.74, 32.28], [1.44, 2.14, 43.61], [-2.02, 4.74, 41.81], [1.44, 2.15, 39.89], [-2.02, 4.74, 37.97], [1.43, 2.15, 36.07], [-2.02, 4.75, 34.17], [1.42, 2.17, 32.3]], "largest_force_eV_per_A": 0.04}, "notes_on_the_results": {"warnings": ["The slab of CdSe carries a field, by which its levels are put 0.15 eV higher at the interface than in its middle. The values are less sure for that.", "CdSe's bare levels, and so the dipole, are those of its partly filled plane, and may be far from a real surface's. So may the line-up, where the crystals hardly bond."]}, "run_times": ["structure search with the learned potential PET-MAD and D3 (67 atoms): 108 s on 16 vCPUs (AMD EPYC).", "r²SCAN+rVV10 potentials and edges of a bulk crystal in our DFT code (2 atoms): 6 s on 16 vCPUs (Intel Xeon).", "HSE06 band edges of a bulk crystal in our DFT code (2 atoms): 11 s on 16 vCPUs (Intel Xeon).", "r²SCAN+rVV10 relaxation of a slab in our DFT code, 5 runs (32 to 67 atoms): 30 to 526 s each on 16 vCPUs (AMD EPYC, Intel Xeon).", "r²SCAN+rVV10 single point of a slab in our DFT code, 5 runs (32 to 67 atoms): 40 to 599 s each on 16 vCPUs (Intel Xeon)."]}